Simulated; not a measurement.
{"formula": "Sc3PdCu2", "space_group": "P-3m1", "property": "Bader charges", "method": {"name": "r²SCAN, with Bader's analysis of the density", "program": "our DFT code", "known_error": "In our tests on over 100 crystals, our DFT code's and VASP's mean charges of an element differed by 0.01 e in the median, and by about 0.3 e at most, in perchlorates, where our DFT code's match a calculation with all the electrons."}, "notes": ["Sites are numbered by element in the order of the structure's list, and are given only where an element's atoms differ by 0.05 e or more.", "A Bader charge is not an oxidation state: in a salt it's usually smaller, and in an alloy it also counts how the atoms share the space.", "Our own script averages the atoms' charges, and gives any maximum of the density on a bond between two like atoms of a non-metal or metalloid to those atoms.", "Electrons between the atoms, as in an electride, count as an atom's unless the density has a maximum there."], "structure": {"cell": {"a": 4.606, "c": 11.294}, "sites": [["Sc", "2c", 0, 0, 0.2474], ["Sc", "2d", "1/3", "2/3", 0.0815], ["Sc", "2d", "1/3", "2/3", 0.5839], ["Pd", "2d", "1/3", "2/3", 0.3338], ["Cu", "1a", 0, 0, 0], ["Cu", "1b", 0, 0, 0.5], ["Cu", "2d", "1/3", "2/3", 0.8368]], "relaxed_in": "r²SCAN", "starting_structure": "a guess, made by putting other elements into another crystal's structure, and relaxing or resizing it with learned potentials"}, "values": {"mean_charges_e": {"Sc": 1.53, "Pd": -1.88, "Cu": -1.36}, "charges_of_unlike_sites_e": {"Cu1": -1.5, "Cu2": -1.19, "Cu3": -1.37}, "mean_basin_volumes_Å3": {"Sc": 11.3, "Pd": 26.4, "Cu": 21.6}}, "ground_state": {"method": "r²SCAN", "program": "our DFT code", "energy_above_hull_meV_per_atom": 3, "magnetic_order": "none"}, "run_times": {"this_property": ["Our DFT code, r²SCAN single point with Bader charges (12 atoms, 605 k-points): 13 s on 16 vCPUs (AMD EPYC)."]}}